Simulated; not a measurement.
{"formula": "LaPd4Ge", "space_group": "Cmmm", "property": "Bader charges", "method": {"name": "r²SCAN, with Bader's analysis of the density", "program": "our DFT code", "known_error": "In our tests on over 100 crystals, our DFT code's and VASP's mean charges of an element differed by 0.01 e in the median, and by about 0.3 e at most, in perchlorates, where our DFT code's match a calculation with all the electrons."}, "notes": ["A Bader charge is not an oxidation state: in a salt it's usually smaller, and in an alloy it also counts how the atoms share the space.", "Our own script averages the atoms' charges, and gives any maximum of the density on a bond between two like atoms of a non-metal or metalloid to those atoms.", "Electrons between the atoms, as in an electride, count as an atom's unless the density has a maximum there."], "values": {"mean_charges_e": {"La": 1.66, "Pd": -0.44, "Ge": 0.11}, "mean_basin_volumes_Å3": {"La": 20.8, "Pd": 18.1, "Ge": 15.8}}, "structure": {"cell": {"a": 5.622, "b": 8.681, "c": 4.461}, "sites": [["La", "2a", 0, 0, 0], ["Pd", "4f", 0.25, 0.25, 0.5], ["Pd", "4i", 0, 0.3397, 0], ["Ge", "2c", 0.5, 0, 0.5]], "relaxed_in": "r²SCAN", "starting_structure": "a guess, made by putting other elements into another crystal's structure, and relaxing or resizing it with learned potentials"}, "ground_state": {"method": "r²SCAN", "program": "our DFT code", "energy_above_hull_meV_per_atom": 0, "magnetic_order": "none"}, "run_times": {"this_property": ["Our DFT code, r²SCAN single point with Bader charges (6 atoms, 768 k-points): 25 s on 4 vCPUs (AMD EPYC)."]}}